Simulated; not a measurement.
{"series": "Diffusion of O along the Σ3 (112)[1-10] symmetric tilt boundary of metals", "what_changes": "the host", "about": "These values are gathered from the members' own records, and the series may have further members that aren't given here. A pair of members is compared in the methods that have both. The methods disagree on it if two put it in opposite orders, each by more than any stated margin, and it's otherwise too close to tell if one is within that margin. Signs are counted likewise. A percentage is null where the mean size is within the margin. Agreement between methods doesn't show that they're right.", "quantities": [{"quantity": "activation energy in the easiest direction, in eV", "methods_and_checks": ["r²SCAN forms and saddles in the DFT code, from a learned potential's search, with the other methods as single points on those structures, scaled to their own lattices. They're at 0 K, with one defect in a small periodic cell. Each activation energy counts from the lowest state in its own cell, so a boundary that binds the mover can have a higher one than the crystal and still carry more. H, B, C, N and O were made to travel only as interstitials. This sort missed its lab check, of activation energies in metals. Differences between guests in one metal were off by 0.41 eV, or 148% of their measured size. Differences between metals' self-diffusion were off by 0.50 eV, or 54% of their measured size. Most guests' measurements are of the triple product, which includes segregation, and were compared with the route's top over the guest in the perfect crystal. The median of three of our higher-energy boundaries stood for a polycrystal. Each was taken in its easiest direction, though a real polycrystal needs the harder ones too."], "members": [{"member": "Al (fcc)", "r²SCAN": 0.54, "PBEsol": 0.39, "RPBE": 0.38}, {"member": "Cu (fcc)", "note": "For O as an interstitial, at the boundary: in this narrow cell it can travel through its periodic image, by a closed row of displaced atoms or by leaving a part of itself behind, which is no lone defect's route. Such forms, and the hops whose proposed paths do so, were set aside. ", "r²SCAN": 0.31, "PBEsol": 0.29, "RPBE": 0.27}, {"member": "Nb (bcc)", "r²SCAN": 1.49, "PBEsol": 1.53, "RPBE": 1.31}, {"member": "Mo (bcc)", "r²SCAN": 1.03, "PBEsol": 0.98, "RPBE": 0.85}, {"member": "Rh (fcc)", "r²SCAN": 0.57, "PBEsol": 0.45, "RPBE": 0.46}, {"member": "Ta (bcc)", "r²SCAN": 1.46, "PBEsol": 1.46, "RPBE": 1.27}, {"member": "W (bcc)", "r²SCAN": 1.1, "PBEsol": 1.05, "RPBE": 0.94}, {"member": "Ir (fcc)", "r²SCAN": 1.17, "PBEsol": 1.07, "RPBE": 1.01}], "agreement": {"margin": 0.05, "all methods": {"on_each_member's_sign": {"agree": 8, "disagree": 0}, "on_each_pair's_order": {"agree": 25, "disagree": 0, "too_close_to_tell": 3}}, "PBEsol against r²SCAN": {"on_each_member's_sign": {"agree": 8, "disagree": 0}, "on_each_pair's_order": {"agree": 25, "disagree": 0, "too_close_to_tell": 3}, "mean_difference": -0.0562, "mean_absolute_difference_as_percent_of_the_mean_size": 6.9, "mean_absolute_difference_in_changes_between_members_as_percent_of_their_mean_size": 14.7}, "RPBE against r²SCAN": {"on_each_member's_sign": {"agree": 8, "disagree": 0}, "on_each_pair's_order": {"agree": 26, "disagree": 0, "too_close_to_tell": 2}, "mean_difference": -0.147, "mean_absolute_difference_as_percent_of_the_mean_size": 15.4, "mean_absolute_difference_in_changes_between_members_as_percent_of_their_mean_size": 9.9}}}, {"quantity": "segregation energy of the lowest state, in eV (negative where it's bound)", "methods_and_checks": ["r²SCAN forms and saddles in the DFT code, from a learned potential's search, with the other methods as single points on those structures, scaled to their own lattices. They're at 0 K, with one defect in a small periodic cell. Each activation energy counts from the lowest state in its own cell, so a boundary that binds the mover can have a higher one than the crystal and still carry more. H, B, C, N and O were made to travel only as interstitials. This sort missed its lab check, of activation energies in metals. Differences between guests in one metal were off by 0.41 eV, or 148% of their measured size. Differences between metals' self-diffusion were off by 0.50 eV, or 54% of their measured size. Most guests' measurements are of the triple product, which includes segregation, and were compared with the route's top over the guest in the perfect crystal. The median of three of our higher-energy boundaries stood for a polycrystal. Each was taken in its easiest direction, though a real polycrystal needs the harder ones too."], "members": [{"member": "Al (fcc)", "r²SCAN": -0.23, "PBEsol": -0.09, "RPBE": -0.12}, {"member": "Cu (fcc)", "note": "For O as an interstitial, at the boundary: in this narrow cell it can travel through its periodic image, by a closed row of displaced atoms or by leaving a part of itself behind, which is no lone defect's route. Such forms, and the hops whose proposed paths do so, were set aside. ", "r²SCAN": -0.76, "PBEsol": -0.77, "RPBE": -0.66}, {"member": "Nb (bcc)", "r²SCAN": -0.23, "PBEsol": -0.29, "RPBE": -0.24}, {"member": "Mo (bcc)", "note": "For O as an interstitial, in the perfect crystal: its path is nearly flat, and in r²SCAN, PBEsol and RPBE the point that the search took for its top lies under its lowest form, so the energies count from that point, and the barrier is the size of their difference.", "r²SCAN": -1.6, "PBEsol": -1.52, "RPBE": -1.38}, {"member": "Rh (fcc)", "r²SCAN": -0.99, "PBEsol": -1.14, "RPBE": -0.9}, {"member": "Ta (bcc)", "r²SCAN": -0.32, "PBEsol": -0.35, "RPBE": -0.31}, {"member": "W (bcc)", "r²SCAN": -1.77, "PBEsol": -1.67, "RPBE": -1.53}, {"member": "Ir (fcc)", "r²SCAN": -0.65, "PBEsol": -0.87, "RPBE": -0.58}], "agreement": {"margin": 0.05, "all methods": {"on_each_member's_sign": {"agree": 8, "disagree": 0}, "on_each_pair's_order": {"agree": 26, "disagree": 1, "too_close_to_tell": 1}}, "PBEsol against r²SCAN": {"on_each_member's_sign": {"agree": 8, "disagree": 0}, "on_each_pair's_order": {"agree": 26, "disagree": 1, "too_close_to_tell": 1}, "mean_difference": -0.0187, "mean_absolute_difference_as_percent_of_the_mean_size": 12.1, "mean_absolute_difference_in_changes_between_members_as_percent_of_their_mean_size": 21.3}, "RPBE against r²SCAN": {"on_each_member's_sign": {"agree": 8, "disagree": 0}, "on_each_pair's_order": {"agree": 27, "disagree": 0, "too_close_to_tell": 1}, "mean_difference": 0.104, "mean_absolute_difference_as_percent_of_the_mean_size": 13.0, "mean_absolute_difference_in_changes_between_members_as_percent_of_their_mean_size": 14.8}}}, {"quantity": "activation energy in the easiest direction less the perfect crystal's, in eV", "methods_and_checks": ["r²SCAN forms and saddles in the DFT code, from a learned potential's search, with the other methods as single points on those structures, scaled to their own lattices. They're at 0 K, with one defect in a small periodic cell. Each activation energy counts from the lowest state in its own cell, so a boundary that binds the mover can have a higher one than the crystal and still carry more. H, B, C, N and O were made to travel only as interstitials. This sort missed its lab check, of activation energies in metals. Differences between guests in one metal were off by 0.41 eV, or 148% of their measured size. Differences between metals' self-diffusion were off by 0.50 eV, or 54% of their measured size. Most guests' measurements are of the triple product, which includes segregation, and were compared with the route's top over the guest in the perfect crystal. The median of three of our higher-energy boundaries stood for a polycrystal. Each was taken in its easiest direction, though a real polycrystal needs the harder ones too."], "members": [{"member": "Al (fcc)", "r²SCAN": -0.69, "PBEsol": -0.65, "RPBE": -0.63}, {"member": "Cu (fcc)", "note": "For O as an interstitial, at the boundary: in this narrow cell it can travel through its periodic image, by a closed row of displaced atoms or by leaving a part of itself behind, which is no lone defect's route. Such forms, and the hops whose proposed paths do so, were set aside. ", "r²SCAN": -0.28, "PBEsol": -0.29, "RPBE": -0.19}, {"member": "Nb (bcc)", "r²SCAN": 0.39, "PBEsol": 0.45, "RPBE": 0.39}, {"member": "Mo (bcc)", "note": "For O as an interstitial, in the perfect crystal: its path is nearly flat, and in r²SCAN, PBEsol and RPBE the point that the search took for its top lies under its lowest form, so the energies count from that point, and the barrier is the size of their difference.", "r²SCAN": 1.0, "PBEsol": 0.91, "RPBE": 0.74}, {"member": "Rh (fcc)", "r²SCAN": -0.96, "PBEsol": -1.03, "RPBE": -0.87}, {"member": "Ta (bcc)", "r²SCAN": 0.39, "PBEsol": 0.43, "RPBE": 0.37}, {"member": "W (bcc)", "r²SCAN": 0.93, "PBEsol": 0.85, "RPBE": 0.74}, {"member": "Ir (fcc)", "r²SCAN": -1.69, "PBEsol": -1.58, "RPBE": -1.62}], "agreement": {"margin": 0.05, "all methods": {"on_each_member's_sign": {"agree": 8, "disagree": 0}, "on_each_pair's_order": {"agree": 26, "disagree": 0, "too_close_to_tell": 2}}, "PBEsol against r²SCAN": {"on_each_member's_sign": {"agree": 8, "disagree": 0}, "on_each_pair's_order": {"agree": 27, "disagree": 0, "too_close_to_tell": 1}, "mean_difference": 0.0, "mean_absolute_difference_as_percent_of_the_mean_size": 7.9, "mean_absolute_difference_in_changes_between_members_as_percent_of_their_mean_size": 7.7}, "RPBE against r²SCAN": {"on_each_member's_sign": {"agree": 8, "disagree": 0}, "on_each_pair's_order": {"agree": 26, "disagree": 0, "too_close_to_tell": 2}, "mean_difference": -0.02, "mean_absolute_difference_as_percent_of_the_mean_size": 12.3, "mean_absolute_difference_in_changes_between_members_as_percent_of_their_mean_size": 13.0}}}, {"quantity": "activation energy of that mover's dilute flux in the easiest direction less the perfect crystal's, in eV (with the segregation energy counted)", "methods_and_checks": ["r²SCAN forms and saddles in the DFT code, from a learned potential's search, with the other methods as single points on those structures, scaled to their own lattices. They're at 0 K, with one defect in a small periodic cell. Each activation energy counts from the lowest state in its own cell, so a boundary that binds the mover can have a higher one than the crystal and still carry more. H, B, C, N and O were made to travel only as interstitials. This sort missed its lab check, of activation energies in metals. Differences between guests in one metal were off by 0.41 eV, or 148% of their measured size. Differences between metals' self-diffusion were off by 0.50 eV, or 54% of their measured size. Most guests' measurements are of the triple product, which includes segregation, and were compared with the route's top over the guest in the perfect crystal. The median of three of our higher-energy boundaries stood for a polycrystal. Each was taken in its easiest direction, though a real polycrystal needs the harder ones too."], "members": [{"member": "Al (fcc)", "r²SCAN": -0.92, "PBEsol": -0.74, "RPBE": -0.74}, {"member": "Cu (fcc)", "note": "For O as an interstitial, at the boundary: in this narrow cell it can travel through its periodic image, by a closed row of displaced atoms or by leaving a part of itself behind, which is no lone defect's route. Such forms, and the hops whose proposed paths do so, were set aside. ", "r²SCAN": -1.04, "PBEsol": -1.05, "RPBE": -0.85}, {"member": "Nb (bcc)", "r²SCAN": 0.16, "PBEsol": 0.16, "RPBE": 0.15}, {"member": "Mo (bcc)", "note": "For O as an interstitial, in the perfect crystal: its path is nearly flat, and in r²SCAN, PBEsol and RPBE the point that the search took for its top lies under its lowest form, so the energies count from that point, and the barrier is the size of their difference.", "r²SCAN": -0.6, "PBEsol": -0.61, "RPBE": -0.63}, {"member": "Rh (fcc)", "r²SCAN": -1.95, "PBEsol": -2.16, "RPBE": -1.77}, {"member": "Ta (bcc)", "r²SCAN": 0.07, "PBEsol": 0.07, "RPBE": 0.07}, {"member": "W (bcc)", "r²SCAN": -0.84, "PBEsol": -0.82, "RPBE": -0.79}, {"member": "Ir (fcc)", "r²SCAN": -2.34, "PBEsol": -2.45, "RPBE": -2.19}], "agreement": {"margin": 0.05, "all methods": {"on_each_member's_sign": {"agree": 8, "disagree": 0}, "on_each_pair's_order": {"agree": 27, "disagree": 1}}, "PBEsol against r²SCAN": {"on_each_member's_sign": {"agree": 8, "disagree": 0}, "on_each_pair's_order": {"agree": 27, "disagree": 1}, "mean_difference": -0.0175, "mean_absolute_difference_as_percent_of_the_mean_size": 6.8, "mean_absolute_difference_in_changes_between_members_as_percent_of_their_mean_size": 11.8}, "RPBE against r²SCAN": {"on_each_member's_sign": {"agree": 8, "disagree": 0}, "on_each_pair's_order": {"agree": 27, "disagree": 0, "too_close_to_tell": 1}, "mean_difference": 0.0887, "mean_absolute_difference_as_percent_of_the_mean_size": 10.0, "mean_absolute_difference_in_changes_between_members_as_percent_of_their_mean_size": 10.8}}}]}